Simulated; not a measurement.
{"film": "amorphous In–Ga–Zn oxide (In:Ga:Zn = 3:2:1)", "defect": "one added O", "series": "Added O atoms in amorphous In–Ga–Zn oxide (In:Ga:Zn = 3:2:1), from site to site", "method": "Plane-wave PAW DFT in our DFT code, at the one k-point (¼, ¼, ¼) and at the film's own fixed lattice. r²SCAN found the structures, with the middle of a smooth cutoff at 330 eV in the searches and then at 540 eV. HSE06, DD-PBE0 and HISS are single points at those structures, at 510 eV. DD-PBE0 has 1/ε∞ = 0.267 of exact exchange, by the film's calculated ε∞, and HISS is a double range-separated hybrid. An even number of electrons was relaxed without spin, and then tested for a lower magnetic state in r²SCAN, but in the hybrids only at a peroxide's saddles with a narrow gap. \"HSE06, relaxed\" is no single point, but has each structure converged again in HSE06. At each charge DFT relaxed starting structures about the site. Where a first round of those gave a form of the wanted sort, with an even number of electrons, a learned potential proposed more. The lowest form of that sort was taken, which needn't be the lowest in the cell. Where hops were searched, it then settled, step by step, into any lower minimum that it reaches with its charge kept, either over less than 0.2 eV or, if that minimum is no hop away, by a way no higher than its lowest hop. The film wasn't annealed about it. At −2 the added O is an oxide ion like the rest, and is taken to be the one that is left over when all O are matched to the perfect film's sites by the least movement. At 0 two O are bonded, as a peroxide. The first starts lay within about 3.5 Å of the chosen O, and were followed wherever they relaxed to. The charge −1, which has one hole within 4.2 Å of the added O, was searched from their forms. A single hole counts as trapped if two atoms have at least 0.45 of its spin in r²SCAN, by Hirshfeld's moments. r²SCAN tends to spread a hole, and to distort the film too little about it. It may find none where a hybrid would, and the hybrids' single points may bind one too weakly. That, or a missed form, would make the correlation energy U too low. So a hole was also relaxed in HSE06 directly, with the metals pushed back from one O near the defect, and the spin set there. It began from r²SCAN's lowest minimum, or from the form with no hole, and r²SCAN's starts may include its result. In \"HSE06, relaxed\", levels and comparisons between sites take the lower of the two forms, unless that hole went over 4.2 Å away. Where it's over 0.1 eV the lower, those comparisons leave out the other methods' values that involve this charge, as a film's means always do. They leave out those values in every method where HSE06's hole didn't stay at the defect, and r²SCAN's lies over 0.2 eV above one that spread or went elsewhere. A hop moves the defect by over 1.5 Å, or changes which anions are bonded to each other. It keeps its charge all the way, and in r²SCAN has a barrier back of at least 0.15 eV. Ways on which the charge leaves for a band weren't aimed at, and don't count. An oxide ion often moves by pushing on the next, so any O within 3 Å of it may make that move. But where the spare's own place moves no more than 1.5 Å, it's called a rearrangement, and isn't ranked among the ion's hops. A peroxide's paths were searched without spin, so a lower one on which its two holes part would be missed. A hop's barrier is r²SCAN's highest saddle over the start, with no zero-point energy or correction for images. Where it has several, those within 0.1 eV of that one were tested too, and some lower ones, as where its prefactor is large. So was every saddle at which a peroxide's bond is over 1.6 Å long, or shared with a third O, as the hybrids raise those. Its rate adds the waiting time over any of them that lengthens the wait by a quarter or more in some method. An untested one may still be the slowest. A rate is along that one way, and counts no time in any minimum but the start. A hop's end may fall further. A single hop may be undone, so these aren't the activation energies of diffusion. Climbing-image nudged elastic bands (NEBs) ran towards the likeliest neighbouring minima. A saddle was sought at each hump, and any that converged was relaxed down both sides, until saddles, or NEBs with no hump, joined the two ends, or a few rounds had run. The lowest hops found are given, with each sort of end in turn. Rates are from harmonic transition-state theory with quantum modes and no thermal expansion, times Skodje and Truhlar's tunnelling factor for a parabolic barrier. A prefactor is one saddle's rate divided by exp(−barrier/kT), so it includes the zero-point energy, which the barrier leaves out. Every method's rate has r²SCAN's prefactor, in which any other mode within 15 cm⁻¹ of zero counts as 15. The modes are the whole cell's, at the lower cutoff. Structures and charges are r²SCAN's. A way that was still unjoined after a few rounds of NEBs was dropped, unless those put it under every joined hop, in which case more were run. In, Ga and Zn count as bonded to O, F or N within 2.65, 2.35 and 2.5 Å, and to Cl within 0.35 more. Two anions are bonded within 2.1 Å, or 2.3 with Cl. A metal's count of O leaves out an added O₂. Its bond to O is broken or made if it passes that length by 0.15 Å on both sides.", "film's_making": "The film is modelled by 8 cubic, periodic and stoichiometric cells of 174 atoms, with no surface and no hydrogen of their own. A learned potential cooled each from a melt, at 10 K/ps from 1,900 to 700 K, at no pressure. r²SCAN relaxed the cells to zero pressure, though a cube keeps a shear stress of about 1 GPa, and aged them: it put a vacancy (neutral, and +2) or a proton at each O, or a hydride beside each metal atom, relaxed, undid that and relaxed again, and kept any form that was over 0.04 eV lower with no O–O or metal–metal bond. A wider search can still find lower ones. A sputtered or ALD film isn't made so, and its structure may differ.", "known_errors": "At 14 sites of seven such defects in two compositions, r²SCAN's search was repeated with about twice the starts and paths. Two, of F and Cl in an O's place, found lower starts and hadn't ended. Of the others' 14 lowest barriers, eight stayed within 0.05 eV, and six fell, by 3 to 23%, so a lower hop is often missed. Converged again in cells four times as large, in r²SCAN at the lower cutoff, 13 barriers moved by 0.06 eV (root mean square; 4% of their mean), and one of them by about 20%. Another, which moves 26 atoms, didn't converge there. At the same structures, 94 r²SCAN barriers, none of them O₂'s, differed in VASP by 0.05 eV (root mean square; 4% of their mean), and the oxide ion's by 9%. Against the RPA at the same structures, 131 barriers of F, Cl, N₂ and the oxide ion differed by 8% in r²SCAN, 4% in HSE06, 5% in DD-PBE0 and 14% in HISS (root mean squares, over their mean of 1.3 eV). But 31 of a peroxide were on average 5% under the RPA's in r²SCAN, and 28% over it in HSE06, 33% in DD-PBE0 and 55% in HISS. These defects' prefactors weren't tested, and nor was the harmonic approximation.", "lab_check": "We know of no measured barrier or rate that is surely this defect's, so these values are unchecked.", "cell": {"atoms": "In36 Ga24 Zn12 O102", "side_Å": 12.99, "film's_density_g/cm³": 6.15}, "site": "cell 3, site 141, an O that was chosen at random, apart from its cell's others", "charges": [{"charge": "−2", "start": {"it_is": "an oxide ion", "its_anions": [{"atom": "O", "its_metals_(and_how_many_O_each_has)": "Ga at 1.84 Å (4 O), Zn at 1.91 Å (4 O), In at 2.13 Å (6 O)", "Bader_charge_e": -1.3}]}, "other_charges'_lowest_forms,_with_electrons_at_the_conduction_edge": {"0": {"away_Å": 6.9, "over_this_start,_with_that_move_but_no_barrier_eV": {"r²SCAN": 1.97, "HSE06": 2.16, "DD-PBE0": 2.88, "HISS": 2.95, "HSE06, relaxed": 2.23}}, "−1": {"away_Å": 0.1, "over_this_start,_with_that_move_but_no_barrier_eV": {"r²SCAN": 1.02, "HSE06": 1.58, "DD-PBE0": 1.98, "HISS": 2.15, "HSE06, relaxed": 1.47}}}, "search": "110 relaxations at neighbouring places, 95 NEBs and 86 saddles, some of which may be the same", "hops": [{"hop": "the spare oxide ion moves on", "the_spare's_place_moves,_whichever_O_takes_it,_by_Å": 4.03, "saddles_on_the_way": 6, "film's_change": {"furthest_move": "O by 1.70 Å", "move_over_0.5_Å": "28 O, 7 Ga, 5 Zn and 5 In", "bonds_broken": "9 In–O, 10 Ga–O and 4 Zn–O", "bonds_made": "14 In–O, 4 Ga–O and 6 Zn–O"}, "saddle": {"its_unstable_mode_moves_most": "O", "moving_O's_metals": "Zn at 1.90 Å (4 O), Zn at 1.98 Å (4 O), In at 2.11 Å (6 O)", "atoms_within_3.5_Å_of_the_moving_O_xyz": "O 0.00 0.00 0.00; Zn 0.31 -1.81 0.47; Zn -1.52 0.81 0.99; In 1.29 0.52 -1.58; Ga -2.11 -0.06 -1.67; O -1.29 2.43 -0.06; O -0.57 0.50 -2.82; In 2.04 1.34 1.71; O -2.99 -0.20 0.00; O 2.96 0.43 -0.23; O -0.69 -2.09 2.13; O 0.96 0.01 2.94; O 1.29 -1.54 -2.36; O 2.13 -2.15 1.29; O 0.86 2.55 -1.89; Ga -0.75 -0.60 3.27", "imaginary_wavenumber_cm⁻¹": 126}, "end": {"it_is": "an oxide ion", "its_anions": [{"atom": "O", "its_metals_(and_how_many_O_each_has)": "Ga at 1.83 Å (4 O), In at 2.18 Å (7 O), In at 2.22 Å (6 O)", "Bader_charge_e": -1.3}]}, "end_over_the_start_eV": {"r²SCAN": 1.03, "HSE06": 1.03, "DD-PBE0": 1.02, "HISS": 1.02, "HSE06, relaxed": 1.0}, "barrier_eV": {"r²SCAN": 1.5, "HSE06": 1.69, "DD-PBE0": 1.7, "HISS": 1.92, "HSE06, relaxed": 1.68}, "barrier's_range_across_methods": {"eV": 0.42, "percent_of_their_mean": 25}, "zero-point_change_eV": -0.06, "rates": {"100 °C": {"prefactor_THz": 240.0, "log10_of_the_rate_per_second": {"r²SCAN": -5.9, "HSE06": -8.4, "DD-PBE0": -8.6, "HISS": -11.6, "HSE06, relaxed": -8.3}, "range_in_decades": 5.7}, "250 °C": {"prefactor_THz": 200.0, "log10_of_the_rate_per_second": {"r²SCAN": -0.2, "HSE06": -1.9, "DD-PBE0": -2.1, "HISS": -4.2, "HSE06, relaxed": -1.9}, "range_in_decades": 4.0}, "400 °C": {"prefactor_THz": 190.0, "log10_of_the_rate_per_second": {"r²SCAN": 3.0, "HSE06": 1.7, "DD-PBE0": 1.5, "HISS": -0.1, "HSE06, relaxed": 1.7}, "range_in_decades": 3.1}}, "notes": ["Much of the cell rearranges on the way, so its barrier and prefactor may depend strongly on the cell's size."]}, {"hop": "the spare oxide ion moves on", "the_spare's_place_moves,_whichever_O_takes_it,_by_Å": 3.97, "saddles_on_the_way": 3, "film's_change": {"furthest_move": "O by 2.35 Å", "move_over_0.5_Å": "15 O, 6 Ga, 3 Zn and 3 In", "bonds_broken": "5 In–O, 5 Ga–O and 5 Zn–O", "bonds_made": "8 In–O, 3 Ga–O and 4 Zn–O"}, "saddle": {"its_unstable_mode_moves_most": "O", "moving_O's_metals": "Ga at 1.79 Å (4 O), Zn at 1.94 Å (4 O), In at 2.16 Å (6 O)", "atoms_within_3.5_Å_of_the_moving_O_xyz": "O 0.00 0.00 0.00; Ga -1.26 -0.83 -0.97; Zn 0.08 0.34 1.91; In 2.01 -0.19 -0.76; O 1.92 -0.37 1.54; O -2.44 -0.92 0.48; O 0.13 2.29 1.40; O 0.84 -0.09 -2.63; O 1.85 1.87 -1.20; O -1.78 0.40 -2.26; In -1.57 2.59 0.22; O -0.79 -2.29 -1.92; Zn 1.69 -2.27 1.31; Ga 1.57 3.05 0.23; Ga 1.02 1.69 -2.84", "imaginary_wavenumber_cm⁻¹": 79}, "end": {"it_is": "an oxide ion", "its_anions": [{"atom": "O", "its_metals_(and_how_many_O_each_has)": "Ga at 1.96 Å (5 O), Zn at 1.97 Å (4 O), Ga at 1.98 Å (5 O), In at 2.33 Å (5 O)", "Bader_charge_e": -1.29}]}, "end_over_the_start_eV": {"r²SCAN": 1.06, "HSE06": 0.93, "DD-PBE0": 0.92, "HISS": 0.8, "HSE06, relaxed": 0.93}, "barrier_eV": {"r²SCAN": 1.51, "HSE06": 1.41, "DD-PBE0": 1.4, "HISS": 1.32, "HSE06, relaxed": 1.39}, "barrier's_range_across_methods": {"eV": 0.19, "percent_of_their_mean": 14}, "zero-point_change_eV": 0.06, "rates": {"100 °C": {"prefactor_THz": 4.2, "log10_of_the_rate_per_second": {"r²SCAN": -7.8, "HSE06": -6.4, "DD-PBE0": -6.3, "HISS": -5.2, "HSE06, relaxed": -6.2}, "range_in_decades": 2.6}, "250 °C": {"prefactor_THz": 6.5, "log10_of_the_rate_per_second": {"r²SCAN": -1.7, "HSE06": -0.8, "DD-PBE0": -0.7, "HISS": 0.1, "HSE06, relaxed": -0.6}, "range_in_decades": 1.9}, "400 °C": {"prefactor_THz": 7.8, "log10_of_the_rate_per_second": {"r²SCAN": 1.6, "HSE06": 2.3, "DD-PBE0": 2.4, "HISS": 3.0, "HSE06, relaxed": 2.5}, "range_in_decades": 1.4}}, "notes": ["Much of the cell rearranges on the way, so its barrier and prefactor may depend strongly on the cell's size."]}], "barriers_of_the_other_hops_that_were_found,_in_r²SCAN_at_the_lower_cutoff_eV": [1.55, 1.55, 1.62, 1.78, 2.04, 2.21, 2.46], "notes": ["While its hops were searched, it settled 0.33 eV under the first search's lowest form, in r²SCAN, and they start from there.", "In r²SCAN, another charge's lowest form lies under the top of every hop that was found, so it may sooner change its charge. Doing so in place may take more."]}, {"charge": "0", "start": {"it_is": "a peroxide ion", "bonds": ["O–O at 1.471 Å"], "its_anions": [{"atom": "O", "its_metals_(and_how_many_O_each_has)": "In at 2.11 Å (5 O), In at 2.34 Å (6 O), In at 2.56 Å (7 O)", "Bader_charge_e": -0.71}, {"atom": "O", "its_metals_(and_how_many_O_each_has)": "In at 2.17 Å (7 O), In at 2.26 Å (6 O), In at 2.31 Å (6 O)", "Bader_charge_e": -0.73}]}, "other_charges'_lowest_forms,_with_electrons_at_the_conduction_edge": {"−1": {"away_Å": 6.9, "over_this_start,_with_that_move_but_no_barrier_eV": {"r²SCAN": -0.95, "HSE06": -0.57, "DD-PBE0": -0.9, "HISS": -0.8, "HSE06, relaxed": -0.75}}, "−2": {"away_Å": 6.9, "over_this_start,_with_that_move_but_no_barrier_eV": {"r²SCAN": -1.97, "HSE06": -2.16, "DD-PBE0": -2.88, "HISS": -2.95, "HSE06, relaxed": -2.23}}}, "search": "36 relaxations at neighbouring places, 18 NEBs and 21 saddles, some of which may be the same", "hops": [{"hop": "the O–O bond passes to another pair of O", "saddles_on_the_way": 1, "film's_change": {"furthest_move": "O by 2.30 Å", "move_over_0.5_Å": "3 O", "bonds_broken": "2 In–O and 1 Ga–O", "bonds_made": "1 In–O and 1 Ga–O"}, "saddle": {"its_unstable_mode_moves_most": "O", "bonds": ["O–O at 1.813 Å", "O–O at 2.046 Å"], "its_anions": [{"atom": "O", "its_metals_(and_how_many_O_each_has)": "Ga at 1.99 Å (6 O), In at 2.21 Å (5 O), In at 2.25 Å (6 O)", "Bader_charge_e": -0.91}, {"atom": "O", "its_metals_(and_how_many_O_each_has)": "Ga at 2.07 Å (6 O), In at 2.13 Å (7 O), In at 2.21 Å (6 O)", "Bader_charge_e": -0.72}, {"atom": "O", "its_metals_(and_how_many_O_each_has)": "In at 2.12 Å (6 O), In at 2.24 Å (6 O), In at 2.30 Å (6 O), In at 2.56 Å (7 O)", "Bader_charge_e": -1.12}], "moving_O's_metals": "Ga at 2.07 Å (6 O), In at 2.13 Å (7 O), In at 2.21 Å (6 O)", "atoms_within_3.5_Å_of_the_moving_O_xyz": "O 0.00 0.00 0.00; O 1.37 0.57 1.05; O -1.73 -0.92 -0.60; Ga 1.56 -1.30 0.41; In -1.03 1.49 -1.12; In -0.59 0.26 2.11; O 0.02 -1.82 1.73; O -1.11 2.09 1.08; O 1.31 1.48 -1.84; O 0.96 -2.39 -0.98; In -0.65 -1.78 -2.21; O 3.01 -0.50 -0.77; In 2.23 2.24 -0.11; O -2.59 -0.49 1.93; O -1.24 0.20 -3.08; In -1.98 -2.49 1.07", "imaginary_wavenumber_cm⁻¹": 286}, "end": {"it_is": "a peroxide ion", "bonds": ["O–O at 1.486 Å"], "its_anions": [{"atom": "O", "its_metals_(and_how_many_O_each_has)": "In at 2.16 Å (6 O)", "Bader_charge_e": -0.62}, {"atom": "O", "its_metals_(and_how_many_O_each_has)": "Ga at 1.87 Å (5 O), In at 2.14 Å (5 O), In at 2.50 Å (6 O)", "Bader_charge_e": -0.78}]}, "end_over_the_start_eV": {"r²SCAN": 0.58, "HSE06": 0.59, "DD-PBE0": 0.6, "HISS": 0.66, "HSE06, relaxed": 0.56}, "barrier_eV": {"r²SCAN": 1.12, "HSE06": 1.59, "DD-PBE0": 1.64, "HISS": 2.01, "HSE06, relaxed": 1.62}, "barrier's_range_across_methods": {"eV": 0.89, "percent_of_their_mean": 56}, "zero-point_change_eV": -0.07, "rates": {"100 °C": {"prefactor_THz": 69.0, "log10_of_the_rate_per_second": {"r²SCAN": -1.3, "HSE06": -7.6, "DD-PBE0": -8.3, "HISS": -13.3, "HSE06, relaxed": -8.1}, "range_in_decades": 12.0}, "250 °C": {"prefactor_THz": 51.0, "log10_of_the_rate_per_second": {"r²SCAN": 2.9, "HSE06": -1.6, "DD-PBE0": -2.1, "HISS": -5.7, "HSE06, relaxed": -1.9}, "range_in_decades": 8.5}, "400 °C": {"prefactor_THz": 45.0, "log10_of_the_rate_per_second": {"r²SCAN": 5.2, "HSE06": 1.8, "DD-PBE0": 1.4, "HISS": -1.4, "HSE06, relaxed": 1.5}, "range_in_decades": 6.6}}}], "barriers_of_the_other_hops_that_were_found,_in_r²SCAN_at_the_lower_cutoff_eV": [1.38, 1.41, 1.73, 1.76, 1.8, 2.26], "notes": ["r²SCAN's search also met a minimum 0.23 eV under the start, with the defect 3.5 Å away and 4 of the atoms moved by over 0.5 Å.", "In r²SCAN, HSE06, DD-PBE0, HISS and relaxed HSE06, another charge's lowest form lies under the top of every hop that was found, so it may sooner change its charge in a film that has free electrons. Doing so in place may take more."]}], "note_on_the_runs": "A run of rough relaxations has up to four, with the time of all and the steps of the longest.", "run_times": ["rough r²SCAN relaxations of a search, in our DFT code, 40 runs (175 atoms): 277 to 2,789 s each on 4 vCPUs (AMD EPYC, AMD EPYC 9755, Intel Xeon).", "rough r²SCAN bands, with their saddles and descents, in our DFT code, 113 runs (175 atoms): 221 to 4,542 s each on 4 vCPUs (AMD EPYC, AMD EPYC 9755, Intel Xeon).", "r²SCAN saddle search and single point, in our DFT code, 3 runs (175 atoms): 403 to 599 s each on 8 vCPUs (AMD EPYC 9755, Intel Xeon).", "single points in HSE06, DD-PBE0, HISS, with the search for lower states, in our DFT code, 6 runs (175 atoms): 39 to 48 s each on one H100.", "HSE06 saddle search and single point, in our DFT code, 3 runs (175 atoms): 31 to 37 s each on one H100.", "r²SCAN relaxation and single point, in our DFT code, 3 runs (175 atoms): 231 to 455 s each on 8 vCPUs (AMD EPYC 9755, Intel Xeon).", "HSE06 relaxation and single point, in our DFT code, 3 runs (175 atoms): 25 to 26 s each on one H100.", "the whole cell's rough r²SCAN force constants, by finite differences, in our DFT code, 8 runs (175 atoms): 186 to 206 s each on one H100.", "single points in r²SCAN, HSE06, DD-PBE0, HISS, with the search for lower states, in our DFT code, 4 runs (175 atoms): 41 to 60 s each on one H100."]}